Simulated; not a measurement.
{"what": "One Ar atom of 25 eV hits hydroxylated monoclinic HfO₂(-111), with 2.3 terminal OH and 2.3 bridging OH per nm², after 4.6 exchanges per nm² of OH for F, along the normal, as an ion from a plasma would", "aimed_at": "a point 0.1 Å from the highest Hf atom", "series": "Other records change one of the energy, the projectile, the angle, the aim and the surface.", "method": "Born–Oppenheimer dynamics on r²SCAN forces from plane-wave PAW DFT in VASP, at a cutoff of 400 eV, with the PAW files H_GW, O_GW_new, Hf_sv_GW, F_GW_new and Ar_GW, the Γ point, Gaussian smearing of 0.08 eV and no dipole correction. Our script moved the atoms by velocity Verlet, with a varying time step. The slab was relaxed in r²SCAN, to forces of 0.04 eV/Å, and starts at rest, with no thermal or zero-point motion. The Ar arrives as a neutral atom with 25 eV far from the surface, and stands for an ion that has been neutralised on its way in. The atoms at the slab's back are on weak springs, with friction and a mass of at least 16 daltons, so that they take up the shock as a deep solid would. Atoms over 4.6 Å to the side of the first contact have a weaker friction, which takes up what would have spread sideways, unless the projectile has touched them or they're off their sites. Spin-polarised states are tried as atoms come loose. They're also tried every 70 steps while a bond is broken. If a trial's state is lower, and the atom or group that gains the moment is loose, that gets the difference back as motion, having been pulled back by too high a state. Otherwise the difference is lost. Whatever comes clear of the slab is taken out of the cell, and its energy is corrected for the rest of its way by calculating it and the slab apart. The run ends 60 fs after the last atom had 1 eV or was on its way out, or at a limit of time or steps. It goes on for up to 510 fs after the hardest collision while a halogen, or a projectile heavier than He, is driven in and most of the energy is potential, since it may then rebound. If a bond has changed, an atom other than H is over 2 Å from its place, or the slab has gained or lost an atom, it's then relaxed with its back held, which is a sudden quench.", "surface": "The slab was cut from the bulk crystal, with 3 trilayers, of which the lowest is held. Water was split on it, at places that were sought with the learned potential PET-MAD and ranked in r²SCAN+rVV10. Its back has the same ending, which is held too. A terminal OH can lean over to bridge two Hf at almost no change of energy, so an adsorbate can move it. On the like face of ZrO₂ every OH is bridging. The modified layer is the lowest of 10,182 structures that a search on learned potentials tried, of which r²SCAN+rVV10 in our DFT code relaxed and ranked the best. It needn't be the form that a plasma leaves. For this impact it was thickened by 3.2 Å of its crystal. The cell is Hf₄₈O₉₆F₆H₆, over 131 Å², and 13.5 Å thick. Here only 39 atoms count as its back, and the rest are free. Before the impact, as judged by distance, 6 of the cell's 6 F atoms are already bonded to the host.", "known_errors": "This is one trajectory, and no yield or mean. The first collision changes smoothly with the aim and the energy, but what leaves and what damage stays can change wholly with a shift of a few tenths of an Å, as a real surface's vibrations would bring. The surface is undamaged, where one under a plasma is soon disordered. The electrons stay in their ground state, so an ion's neutralisation energy and any heating of the electrons are left out. Along the part of its path that lies no more than 1 Å outside the slab, Lindhard and Scharff's formula puts the projectile's loss to them at 0.6 eV (2% of its energy), which is only a rough guide for so slow an atom, and ignores the slab's gap, which should lessen it. The usual cells' sizes and frictions were tested with the learned potential NEP89 and a ZBL repulsion, on 780 impacts of Ar at 25 to 75 eV on 13 surfaces, against cells of about 800 to 1,500 atoms, which for the amorphous ones were wider but no deeper. The projectile's fate was the same in 97%, and the energy that it kept differed by a mean 0.4% of the impact's. Where either cell lost an atom off its top, both lost as many in about 70%. The counts of broken bonds differed by 28% of their mean. This sort of impact hasn't been checked against measurements.", "doubts": ["Some of these results are doubtful; see the notes after them."], "depths": "Depths count down from the host's top, which is the highest atom of its own elements in the slab at rest, outside any loose molecule, and are negative above that. Bonds are judged by distance.", "first_atoms_near_the_line_of_flight_in_r²SCAN": [{"atom": "F", "depth_Å": -0.56, "off_the_line_by_Å": 1.88, "bonded_to": "2 Hf", "its_shortest_bond_Å": 2.13, "Bader_charge_e": -0.76}, {"atom": "Hf", "depth_Å": 0.37, "off_the_line_by_Å": 0.1, "bonded_to": "5 O and 2 F", "its_shortest_bond_Å": 2.02, "Bader_charge_e": 2.7}, {"atom": "O", "depth_Å": 1.92, "off_the_line_by_Å": 1.23, "bonded_to": "3 Hf", "its_shortest_bond_Å": 2.02, "Bader_charge_e": -1.28}, {"atom": "O", "depth_Å": 1.7, "off_the_line_by_Å": 1.71, "bonded_to": "4 Hf", "its_shortest_bond_Å": 2.09, "Bader_charge_e": -1.33}], "outcome_in_r²SCAN": "The Ar is reflected, and keeps 11.03 eV (44.1% of its energy). Nothing else leaves within 391 fs. Once relaxed, atoms of the slab that have moved by over 1 Å: 1 F (it began 0.8 Å above the host's top). The furthest move is 1.06 Å. Bonds between its remaining atoms that are broken: 1 Hf–F. New ones: none. That is only a rearrangement, within 0.2 eV of the untouched slab's energy.", "the_trajectory_in_r²SCAN": {"fs": 391, "steps": 158, "the_projectile's_greatest_depth_Å": -1.12, "its_closest_approaches_Å": {"F": 2.09, "Hf": 1.56, "O": 2.42}, "what_came_clear": [{"what": "Ar", "through": "the top", "clear_after_fs": 66, "kinetic_energy_far_away_eV": 11.03, "degrees_from_the_normal": 8, "turned_by_degrees": 172, "cost_of_the_rest_of_its_way_when_taken_out_eV": 0.03}], "greatest_kinetic_energy_of_one_of_the_slab's_atoms_eV": {"O": {"in_the_trajectory": 1.59, "from_a_head-on_collision_of_two_free_atoms": 20.42}, "Hf": {"in_the_trajectory": 11.71, "from_a_head-on_collision_of_two_free_atoms": 14.94}, "F": {"in_the_trajectory": 0.71, "from_a_head-on_collision_of_two_free_atoms": 21.84}}, "where_the_energy_is_at_the_end_eV": {"the_motion_of_all_that_left": 11.03, "the_motion_of_all_that_stayed": 4.62, "potential_energy": 6.2, "taken_up_by_friction": 3.91, "lost_by_the_total's_error": -0.76}, "some_steps": {"columns": ["fs", "the projectile's depth, Å", "its kinetic energy, eV", "its nearest atom, Å", "the slab's kinetic energy, eV", "the potential energy, eV"], "rows": [[1.2, -4.02, 25.02, "F 3.94", 0.0, -0.02], [7.1, -3.37, 25.06, "F 3.39", 0.0, -0.06], [13.0, -2.72, 25.07, "F 2.87", 0.0, -0.06], [18.9, -2.07, 24.43, "F 2.43", 0.01, 0.57], [24.9, -1.46, 17.44, "Hf 1.84", 0.22, 7.28], [30.0, -1.13, 1.19, "Hf 1.56", 3.25, 20.72], [39.4, -1.49, 9.76, "Hf 2.21", 12.38, 2.9], [48.5, -2.14, 10.99, "F 2.90", 10.97, 3.18], [57.4, -2.78, 11.07, "F 3.27", 9.9, 4.16], [66.3, -3.43, 11.05, "F 3.68", 9.07, 5.01], [108.6, null, null, null, 4.44, 9.66], [360.6, null, null, null, 5.1, 6.17]]}}, "the_hardest_collision": {"about": "The step with the greatest force on the projectile, before anything had left. Its potential energy counts from the slab at rest and the projectile far away, and is a single point in each method on r²SCAN's structures.", "fs": 30.0, "depth_Å": -1.13, "nearest_atom": "Hf", "distance_Å": 1.56, "r²SCAN_force_eV_per_Å": 76.8, "the_projectile's_kinetic_energy_eV": 1.19, "potential_energy_eV": {"r²SCAN": 20.72, "r²SCAN+rVV10": 20.53, "PBEsol": 20.0, "RPBE": 21.61, "HSE06": 20.69}, "the_methods'_spread": "1.61 eV, which is 6% of the impact's energy"}, "afterwards": {"about": "The slab was relaxed in r²SCAN to forces of 0.07 eV/Å, which can leave a few tenths of an eV of strain. The lasting energy is that of this slab, and of each atom or group that was taken out, relaxed and at rest, over the untouched slab's and the free projectile's. The other methods' are single points on r²SCAN's structures.", "lasting_energy_eV (negative is downhill)": {"r²SCAN": 0.01, "r²SCAN+rVV10": 0.03, "PBEsol": 0.01, "RPBE": -0.02}, "methods_on_its_sign": "too near zero to tell", "starting_places_with_no_like_atom_within_1_Å": "1 F", "the_furthest_moves_of_over_1_Å": ["F from -2.34 -0.35 0.80 to -2.98 -1.10 1.19"]}, "starting_structure": {"about": "36 atoms at and beneath the first contact, relaxed in r²SCAN. All places are in Cartesian Å, with x and y from the aim, and z from the host's top. The line of flight crosses x = y = 0 at z = -0.37.", "cell": [[11.87, 0.0, 0.0], [-4.945, 11.033, 0.0], [0.0, 0.0, 27.5]], "r²SCAN_gap_on_these_k-points_eV": 4.77, "atoms": ["F -2.34 -0.35 0.80", "F 3.92 3.33 0.80", "F 3.26 -4.03 0.80", "F 1.60 -0.99 0.56", "F -4.01 2.69 0.56", "O -1.08 1.85 0.00", "O 4.53 -1.82 0.00", "O -0.90 -2.01 -0.22", "O 1.39 1.62 -0.27", "Hf -0.09 -0.03 -0.37", "Hf 0.16 3.38 -0.72", "Hf -0.50 -3.98 -0.71", "Hf -2.98 -1.48 -0.80", "Hf 3.28 2.20 -0.80", "O 1.45 -3.36 -0.97", "O -4.15 0.32 -0.97", "O 2.11 4.00 -0.97", "Hf 2.74 -1.80 -1.05", "Hf -2.86 1.88 -1.05", "O 3.66 0.18 -1.40", "O -1.95 3.86 -1.40", "O -2.61 -3.50 -1.40", "O -1.71 0.07 -1.70", "O 1.01 -0.70 -1.92", "O 0.10 2.98 -2.65", "O -0.56 -4.37 -2.65", "O 2.86 2.12 -2.99", "O -3.41 -1.56 -2.99", "O -2.62 1.98 -3.18", "O 2.98 -1.70 -3.18", "O -0.99 -1.83 -3.71", "Hf -2.12 -0.01 -3.81", "Hf 0.94 -1.21 -3.93", "O -0.17 0.58 -4.09", "Hf 1.10 2.16 -4.25", "O 2.26 0.32 -4.74"]}, "notes_on_the_results": {"doubts": ["The total energy rose by up to 0.76 eV (3% of the impact's energy)."]}, "run_times": ["r²SCAN relaxation in VASP (156 atoms): 1,790 s on 32 vCPUs (AMD EPYC).", "single points of a free atom or molecule in VASP, in several spin states (r²SCAN) (1 atoms): 32 s on 16 vCPUs (AMD EPYC).", "a leg of a r²SCAN trajectory in VASP, 3 runs (157 atoms): 3,200 to 7,565 s each on 32 vCPUs (AMD EPYC, Intel Xeon).", "single points in VASP (r²SCAN, r²SCAN+rVV10, PBEsol, RPBE), 3 runs (156 to 157 atoms): 618 to 768 s each on 32 vCPUs (AMD EPYC, Intel Xeon).", "single points of a free atom or molecule in VASP, in several spin states (r²SCAN, r²SCAN+rVV10, PBEsol, RPBE) (1 atoms): 54 s on 16 vCPUs (AMD EPYC).", "r²SCAN relaxation in VASP, after an impact (156 atoms): 3,225 s on 32 vCPUs (AMD EPYC).", "r²SCAN single point in VASP, with Bader's charges by critic2 (156 atoms): 436 s on 32 vCPUs (AMD EPYC).", "single points in VASP (r²SCAN, HSE06), 2 runs (156 to 157 atoms): 2,347 to 3,143 s each on 32 vCPUs (AMD EPYC).", "single points of a free atom or molecule in VASP, in several spin states (r²SCAN, HSE06) (1 atoms): 52 s on 16 vCPUs (AMD EPYC)."]}